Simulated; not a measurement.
{"formula": "CaPdPt2O6", "space_group": "Cmmm", "property": "elastic stiffness", "method": {"name": "r²SCAN, from the stresses under strains of about 1% with the atoms relaxed, at 0 K", "program": "dft", "known_error": "In our tests of r²SCAN on semiconductors and insulators without moments, the bulk modulus was typically 6% from the measured one (167 crystals), and the shear modulus 4%, mostly too high (57)."}, "notes": ["The constants are the independent ones, in Voigt's notation, with x along a and y in the plane of a and b.", "The first three moduli are a polycrystal's, as Hill's means of Reuss's and Voigt's bounds, and they give the sound speeds and the Debye temperature. The hydrostatic bulk modulus is a single crystal's, in the limit of zero pressure. The minimum conductivity is Cahill's estimate of what vibrations alone would carry in the same solid fully disordered, at high temperature, and isn't the crystal's.", "An elastically stable crystal can still have unstable vibrations.", "The values leave out spin–orbit coupling."], "caution": "The crystal's structure or ground state is in some doubt; see the notes after the results.", "structure": {"cell": {"a": 7.23, "b": 10.198, "c": 3.206}, "sites": [["Ca", "2a", 0, 0, 0], ["Pd", "2b", 0.5, 0, 0], ["Pt", "4f", 0.25, 0.25, 0.5], ["O", "4j", 0, 0.1631, 0.5], ["O", "8p", 0.2064, 0.3695, 0]], "relaxed_in": "r²SCAN", "starting_structure": "a guess, made by putting other elements into another crystal's structure, and relaxing or resizing it with learned potentials"}, "values": {"bulk_modulus_GPa": 202, "shear_modulus_GPa": 69.6, "young_modulus_GPa": 187, "poisson_ratio": 0.35, "elastically_stable": true, "elastic_constants_GPa": {"C11": 358, "C12": 166, "C13": 108, "C22": 324, "C23": 135, "C33": 323, "C44": 38.1, "C55": 48.7, "C66": 91.7}, "density_g_per_cm3": 8.89, "hydrostatic_bulk_modulus_GPa": 201, "bulk_modulus_bounds_GPa": [201, 203], "shear_modulus_bounds_GPa": [63.7, 75.4], "universal_anisotropy_index": 0.92, "bulk_over_shear_modulus": 2.9, "young_moduli_along_x_y_z_GPa": [268, 222, 261], "linear_compressibilities_along_x_y_z_per_TPa": [1.51, 1.5, 1.97], "longitudinal_sound_speed_km_per_s": 5.76, "transverse_sound_speed_km_per_s": 2.8, "mean_sound_speed_km_per_s": 3.14, "debye_temperature_K": 411, "minimum_lattice_thermal_conductivity_W_per_m_K": 1.2}, "ground_state": {"method": "r²SCAN", "program": "dft", "energy_above_hull_meV_per_atom": 0, "magnetic_order": "none"}, "notes_on_the_results": {"notes": ["The remaining notes are on the crystal's structure and ground state.", "In our tests on compounds of Rh, Ir, Pd, Pt or Au with oxygen or a halogen, so narrow a gap in r²SCAN was typically 45 to 65% narrower than HSE06's, which may itself be too wide."]}, "run_times": {"this_property": ["r²SCAN relaxation in a fixed cell for the elastic constants, 7 runs (10 atoms, 432 k-points): from 6 s (1 step) to 15 s (4 steps) on 16 vCPUs (AMD EPYC), summing to 81 s."]}}